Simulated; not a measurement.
{"property": "binding of a point defect to a dislocation", "host": "Mo", "host_structure": "bcc", "dislocation": "1/2⟨111⟩ 71° mixed dislocation", "burgers_vector": "1/2⟨111⟩, 2.71 Å long", "line": "⟨111⟩", "glide_plane": "{110}", "defect": "V in place of Mo", "series": ["Substitutes for Mo, and its vacancy, at the 1/2⟨111⟩ 71° mixed dislocation in Mo, by defect", "V in place of Mo at the dislocations of Mo, by dislocation", "Substitutional V at the 1/2⟨111⟩ 71° mixed dislocation in bcc elements, by host"], "definition": "The defect's energy in the perfect crystal less that at its best place found at the core, each over the same cell without it, so that a positive value means attraction. The defect is defined by the atoms added and removed, and may take any shape.", "cell": "A periodic cell of 609 atoms, 8.1 Å long along the line, has two straight dislocations of opposite sign. Each lies 22 Å from the nearest other, and the cell was strained to cancel its mean normal stresses across the line, which leaves shear stresses of up to 0.6 GPa. One dislocation takes the defect.", "method": "Plane-wave PAW DFT in our DFT code, at 0 K, with no vibrations or spin–orbit coupling. Every run has a cutoff of 330 eV (the middle of its fade, and below the program's default for many elements) and Gaussian smearing of 0.25 eV. PBEsol relaxed the structures, at its own lattice. The values in r²SCAN and RPBE are single points on those, scaled to each one's own volume. Each supercell's energy follows our DFT code's search for lower electronic states, magnetic ones included. The reference is a perfect supercell of 216 atoms with the same length along the line. Forces are under 0.02 eV/Å, with the atoms over 11 Å across the line from the defect held, on a 1×1×2 k-mesh that is shifted by a quarter step. Half-shifted meshes of 2×2×8 and 3×3×8 in the two cells, run from the same moments with no new search, change PBEsol's binding by +0.05 eV, which is added to each method's value. They also decide between places within 0.08 eV.", "search": "At the core the learned potential PET-OMat made 33 relaxations, from unlike sites and from random leaps. DFT relaxed 5 structures: the lowest of those and some sites picked for their strain or bonding. The perfect crystal was searched likewise, with 1 in DFT.", "known_errors": "This kind of calculation narrowly missed its check against measurements. r²SCAN gave 9 of 13 bindings within a factor of 1.5 (median error 18%), while H in Al, N in Fe, O in Ta and Ag in Al were 36 to 70% too weak. Differences between like cases had 13 of 16 signs right, but a median error of 53%, where 50% was allowed. That covers only the hosts Al, Fe, Ni, Cu, Ag, Ta and W. In a test with embedded-atom potentials, this cell bound a vacancy 9% more strongly in W and 9% more strongly in Fe than a cell over twice as wide. In 5 DFT repeats, a line at least half as long again changed the binding by 0.015 eV (3%) on average. In 11 random cases, a search twice as wide and from another seed changed none by over 0.03 eV (3%). On nine bindings in Al, Cu, Mo and W, eight of them in smaller cells, r²SCAN in VASP differed by 0.012 eV (2%) on average, and by at most 0.035 eV (9%). On 27 in Al, Nb and Ta it differed by 0.029 eV (4%) on average, and most for Fe, whose moments differed too: by 0.12 eV (14%) in Ta, and by 0.23 eV in Nb, where our DFT code found no binding. In 58 tests of r²SCAN, PBEsol and RPBE on small cells, these settings gave forces within 0.5% of those at 600 eV with the default cores.", "binding_energy_eV": {"PBEsol": 0.31, "r²SCAN": 0.33, "RPBE": 0.27}, "agreement": "All find attraction. They span 0.06 eV, or 20% of their mean size.", "by_place": {"about": "PBEsol's binding at each unlike place that it relaxed, on the relaxations' mesh, plus the finer meshes' change of the best place's binding. So the other rows can be 0.1 eV off.", "columns": ["x from the core's middle (Å)", "y", "the clean site's volume (% over the crystal's)", "nearest atoms", "binding (eV)"], "rows": [[-1.1, -0.6, -3.4, "9 Mo at 2.39–2.93 Å", 0.31], [1.2, -0.6, -3.1, "9 Mo at 2.39–2.93 Å", 0.29], [0.0, -2.8, -4.9, "14 Mo at 2.55–3.08 Å", 0.22], [-18.5, 0.2, 0.0, "14 Mo at 2.69–3.12 Å", 0.03, "between the dislocations"], [-1.5, 1.9, 12.4, "11 Mo at 2.61–3.24 Å", -0.22]]}, "structures_in_PBEsol": {"about": "Of the main states. Atoms are given in Å from the guest, with z along the line, and at the core y normal to {110}. The crystal's nearest neighbours are 2.71 Å apart. A Löwdin charge depends on its basis, and suits only a comparison of the two places.", "clean_core": {"atoms_unlike_the_crystal's_by_common_neighbour_analysis_in_2.71_ang_of_line": {"other": 4}}, "at_the_core": {"ang_from_the_core's_middle": 1.3, "side": "the extra half-plane's (compressed)", "clean_site's_Voronoi_volume_percent_over_the_crystal's": -3.4, "nearest_atoms": "9 Mo at 2.39–2.93 Å", "ang_off_its_site": 0.06, "host_atoms_that_moved_over_0.3_bonds": 0, "Lowdin_charge_e": 0.27, "moment_added_to_the_cell_muB": 0.0, "atoms": ["V 0.00 0.00 0.00", "Mo 2.23 0.10 0.83", "Mo -2.28 0.25 -0.80", "Mo 1.16 -2.17 -0.92", "Mo -1.27 -2.11 0.94", "Mo -0.38 2.39 1.14", "Mo 0.00 0.05 -2.69", "Mo 0.01 0.05 2.70", "Mo -0.36 2.42 -1.51", "Mo 2.27 0.09 -1.85", "Mo -2.32 0.24 1.89", "Mo -1.27 -2.11 -1.77", "Mo 1.16 -2.18 1.78", "Mo 2.75 2.47 -0.32", "Mo -3.14 2.56 0.20"]}, "in_the_perfect_crystal": {"nearest_atoms": "14 Mo at 2.69–3.11 Å", "ang_off_its_site": 0.0, "host_atoms_that_moved_over_0.3_bonds": 0, "Lowdin_charge_e": 0.31, "moment_added_to_the_cell_muB": 0.0, "atoms": ["V 0.00 0.00 0.00", "Mo 2.54 0.00 0.90", "Mo 1.27 2.20 -0.90", "Mo -2.54 0.00 -0.90", "Mo -1.27 -2.20 0.90", "Mo 1.27 -2.20 -0.90", "Mo -1.27 2.20 0.90", "Mo 0.00 0.00 2.70", "Mo 0.00 0.00 -2.70", "Mo -1.27 2.20 -1.80", "Mo -2.54 0.00 1.80", "Mo 1.27 2.20 1.80", "Mo 2.54 0.00 -1.80", "Mo 1.27 -2.20 1.80", "Mo -1.27 -2.20 -1.80"]}}, "run_times": ["PBEsol relaxation of the host alone in the dipole's cell, with a search for lower electronic states, in our DFT code (609 atoms): 175 s on one H200.", "a search of a defect's sites and shapes, with the learned potential PET-OMat, 2 runs (216 to 609 atoms): 34 to 48 s each on 16 vCPUs (AMD EPYC, Intel Xeon).", "PBEsol relaxation of the defect in the dipole's cell, with a search for lower electronic states, in our DFT code, 5 runs (609 atoms): 188 to 203 s each on one H100.", "PBEsol single point of the host alone in the dipole's cell, on a finer mesh, in our DFT code (609 atoms): 94 s on one H100.", "PBEsol single point of the defect in the dipole's cell, on a finer mesh, in our DFT code, 2 runs (609 atoms): 169 to 174 s each on one H100.", "r²SCAN single point of the defect in the dipole's cell, with a search for lower electronic states, in our DFT code (609 atoms): 308 s on one H100.", "r²SCAN single point of the host alone in the dipole's cell, with a search for lower electronic states, in our DFT code (609 atoms): 256 s on one H100.", "RPBE single point of the defect in the dipole's cell, with a search for lower electronic states, in our DFT code (609 atoms): 168 s on one H100.", "RPBE single point of the host alone in the dipole's cell, with a search for lower electronic states, in our DFT code (609 atoms): 140 s on one H200.", "PBEsol relaxation of the host alone in the perfect supercell, with a search for lower electronic states, in our DFT code (216 atoms): 694 s on 16 vCPUs (AMD EPYC).", "PBEsol relaxation of the defect in the perfect supercell, with a search for lower electronic states, in our DFT code (216 atoms): 832 s on 16 vCPUs (AMD EPYC).", "PBEsol single point of the host alone in the perfect supercell, on a finer mesh, in our DFT code (216 atoms): 24 s on one H100.", "PBEsol single point of the defect in the perfect supercell, on a finer mesh, in our DFT code (216 atoms): 25 s on one H200.", "r²SCAN single point of the defect in the perfect supercell, with a search for lower electronic states, in our DFT code (216 atoms): 2,052 s on 16 vCPUs (AMD EPYC).", "r²SCAN single point of the host alone in the perfect supercell, with a search for lower electronic states, in our DFT code (216 atoms): 1,395 s on 16 vCPUs (AMD EPYC).", "RPBE single point of the defect in the perfect supercell, with a search for lower electronic states, in our DFT code (216 atoms): 1,035 s on 16 vCPUs (AMD EPYC).", "RPBE single point of the host alone in the perfect supercell, with a search for lower electronic states, in our DFT code (216 atoms): 748 s on 16 vCPUs (AMD EPYC)."]}